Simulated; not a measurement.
{"material": "P2₁3 RuSi(100) on Fm-3m SrTe(100)", "family": "junctions of semiconductors and insulators", "design": {"substrate": "SrTe", "film": "RuSi", "fit": 1}, "method": "One abrupt interface between two stoichiometric slabs in vacuum, at 0 K, with the film strained to the substrate. Indices are on the axes of each space group's standard setting. Each crystal was relaxed beforehand in r²SCAN+rVV10 in VASP. The learned potential PET-MAD ranked its faces and endings, and with D3 chose the arrangement, and but for magnetic metals and some other magnets set the film's thinning and inner displacements and each slab's far face, which DFT holds as they are. r²SCAN+rVV10 in our DFT code (PAW, 480 eV, dipole correction) relaxed up to 6 Å on each side of the interface, and the same atoms of each slab alone, for up to three pairs of endings. The values are those of the pair with the highest work of separation less the cost of its two cuts, which is the potential's less what the bare slabs gain in DFT. Band edges are those of the unstrained bulk crystals in HSE06, plus any spin–orbit shift from r²SCAN in VASP, lined up by the atoms' potentials in each slab's middle, and followed to the interface along any field there.", "check_against_measurements": {"summary": "The valence offsets were compared with published measurements on 103 pairs, whatever face was measured, and the conduction offsets on 40, many of them derived from measured gaps. They were 0.91 and 0.93 eV off (root mean square). Half of the valence offsets were within 0.38 eV, but 19 missed by over 1 eV, and the worst by 3.9 eV. Sorted afterwards, those with a face that is said to be made neutral by a partly filled plane, or with a warning of a field, did no better than predicting no change, and those with a gap of over 6 eV were about 1.2 eV off. The work and the dipole are unchecked. About a fifth of the library was added after this comparison: most of its magnets, ordered alloys and semimetals, every crystal of over 24 atoms, and those with Pr, Nd or a noble gas.", "properties": {"valence offset": {"bar": "missed, with a mean error in a change of 0.92 eV, against a bar of 0.35 and 1.76 for predicting no change", "least_change_taken_as_resolved": "0.95 eV"}, "conduction offset": {"bar": "missed, with a mean error in a change of 0.70 eV, against a bar of 0.35 and 1.42 for predicting no change", "least_change_taken_as_resolved": "0.95 eV"}}}, "known_limit": "Our DFT code often warns that a k-mesh, which is shifted off Γ, lacks the crystal's symmetry. For 107 bulk crystals with that warning, the HSE06 gaps were within 0.1 eV of VASP's. Its effect on the slabs is untested.", "warnings": ["Nothing tests how far the two crystals would react in time, or whether this interface could be grown. Other faces, endings or oxygen contents can give very different values."], "caution": "Some of these results are doubtful; see the notes after them.", "substrate": {"formula": "SrTe", "space_group": "Fm-3m", "lattice_lengths_A": [6.679, 6.679, 6.679], "face": "(100)", "cells_in_the_ending": 1, "outer_planes_before_relaxing": "SrTe, SrTe at 3.3 Å", "on_the_relaxed_bare_face": "each element's outermost atom lies at a depth of 0.0 Å for Te and 0.1 Å for Sr", "hse06_gap_eV": 2.2, "r2scan_rvv10_gap_without_spin_orbit_coupling_eV": 2.1, "spin_orbit_coupling_included": true, "bare_ionisation_energy_eV": 4.61, "bare_electron_affinity_eV": 2.41}, "film": {"formula": "RuSi", "space_group": "P2_13", "lattice_lengths_A": [4.701, 4.701, 4.701], "face": "(100)", "cells_in_the_ending": 1, "outer_planes_before_relaxing": "RuSi, RuSi at 1.1 Å, RuSi at 2.4 Å", "on_the_relaxed_bare_face": "each element's outermost atom lies at a depth of 0.0 Å for Ru and 0.0 Å for Si", "note": "The lattice lengths are the unstrained crystal's, and the bare levels the strained film's.", "hse06_gap_eV": 0.7, "r2scan_rvv10_gap_without_spin_orbit_coupling_eV": 0.3, "spin_orbit_coupling_included": true, "bare_ionisation_energy_eV": 4.97, "bare_electron_affinity_eV": 4.27}, "fit": "1 cell of RuSi(100) on 1 of SrTe(100), with [001] along [011], in 22.3 Å² and 52 atoms; the film is strained by +0.5% and +0.5% in the plane and −0.3% along its normal", "values": {"valence_offset_eV": 0.47, "conduction_offset_eV": -1.03, "work_of_separation_J_per_m2": 1.46, "shortest_distance_across_A": 2.7, "interface_dipole_eV": 0.83, "alignment": "straddling (type I), with the lower conduction edge in RuSi and the higher valence edge in RuSi"}, "standard_errors": {}, "definitions": {"valence_offset_eV": "The film's valence edge less the substrate's.", "conduction_offset_eV": "The film's conduction edge less the substrate's.", "work_of_separation_J_per_m2": "The energy to part the interface into two relaxed slabs, with the film still strained.", "shortest_distance_across_A": "The shortest distance between an atom of the substrate and one of the film.", "interface_dipole_eV": "How far joining raises the film's levels against the substrate's, from where a common vacuum level puts them."}, "search": ["the learned potential PET-MAD, with D3's dispersion, relaxed 32 placings, and has a work of separation of 1.63 J/m² for this one", "SrTe ends, before relaxing and in one cell of its face, in SrTe, SrTe at 3.3 Å", "RuSi ends, before relaxing and in one cell of its face, in RuSi, RuSi at 1.1 Å, RuSi at 2.4 Å", "RuSi is chiral, and the search may have laid it in either hand"], "other_endings": [], "bonding": "shortest distance across 2.70 Å (Ru–Te, the film's atom first); contacts within 1.17 times their covalent radii and 0.7 Å of both atoms' shortest: Ru–Te 4.5 per nm² at 2.70 Å, Si–Sr 4.5 per nm² at 3.33 Å, Ru–Sr 4.5 per nm² at 3.48 Å", "structure": {"cell_A": [[4.723, 0.0, 0.0], [0.0, 4.723, 0.0], [0.0, 0.0, 56.0]], "symbols": "Sr Te Sr Te Sr Te Sr Te Sr Te Sr Te Ru Si Si Ru Ru Si Si Ru Ru Si Si Ru Ru Si Si Ru Ru Si Si Ru Ru Si Si Ru Ru Si Si Ru Ru Si Si Ru Ru Si Si Ru Ru Si Si Ru", "substrate_atoms": 12, "positions_from_the_learned_potential_A": [[2.37, 2.36, 7.66], [0.0, 0.0, 7.54], [0.01, 0.0, 10.88], [2.36, 2.37, 10.92], [2.36, 2.36, 14.23], [0.0, 0.0, 14.23], [0.0, 0.0, 17.57], [2.36, 2.36, 17.57], [2.37, 2.35, 20.87], [0.01, 4.71, 20.9], [0.13, 4.62, 24.37], [2.46, 2.26, 24.1], [4.34, 1.81, 48.46], [0.41, 4.12, 48.43], [1.95, 1.88, 47.75], [2.81, 4.16, 47.59], [0.54, 0.46, 46.26], [4.26, 2.73, 46.25], [2.75, 0.34, 45.38], [1.75, 2.86, 45.25], [4.1, 1.75, 44.04], [0.37, 4.25, 43.89], [1.89, 1.9, 43.07], [2.89, 4.1, 42.92], [0.52, 0.51, 41.7], [4.26, 2.72, 41.55], [2.73, 0.36, 40.72], [1.74, 2.87, 40.57], [4.1, 1.74, 39.36], [0.37, 4.25, 39.21], [1.89, 1.9, 38.38], [2.89, 4.1, 38.23], [0.52, 0.51, 37.01], [4.26, 2.72, 36.86], [2.73, 0.36, 36.04], [1.74, 2.87, 35.89], [4.1, 1.74, 34.67], [0.37, 4.25, 34.52], [1.89, 1.9, 33.7], [2.89, 4.1, 33.55], [0.52, 0.51, 32.33], [4.26, 2.72, 32.18], [2.72, 0.37, 31.36], [1.74, 2.86, 31.22], [4.1, 1.76, 30.0], [0.39, 4.28, 29.88], [1.88, 1.94, 28.97], [2.89, 4.16, 28.99], [0.44, 0.47, 27.67], [4.33, 2.76, 27.44], [2.8, 0.53, 26.86], [1.99, 2.9, 26.66]], "relaxed_positions_A": [[2.37, 2.36, 7.66], [0.0, 0.0, 7.54], [0.01, 0.0, 10.88], [2.36, 2.37, 10.92], [2.36, 2.36, 14.23], [0.0, 0.0, 14.23], [0.0, 0.0, 17.57], [2.36, 2.36, 17.57], [2.35, 2.38, 20.84], [-0.01, 4.74, 20.91], [0.06, 4.68, 24.32], [2.36, 2.33, 24.07], [4.36, 1.8, 48.55], [0.43, 4.11, 48.52], [1.98, 1.87, 47.84], [2.83, 4.15, 47.68], [0.56, 0.45, 46.35], [4.29, 2.72, 46.34], [2.77, 0.33, 45.47], [1.78, 2.85, 45.33], [4.12, 1.74, 44.12], [0.39, 4.24, 43.97], [1.91, 1.88, 43.15], [2.91, 4.09, 43.0], [0.55, 0.5, 41.79], [4.28, 2.71, 41.63], [2.76, 0.34, 40.81], [1.76, 2.86, 40.66], [4.12, 1.73, 39.44], [0.39, 4.24, 39.29], [1.91, 1.88, 38.47], [2.91, 4.09, 38.32], [0.55, 0.5, 37.1], [4.28, 2.71, 36.95], [2.76, 0.34, 36.13], [1.76, 2.86, 35.98], [4.12, 1.73, 34.76], [0.39, 4.24, 34.61], [1.91, 1.88, 33.78], [2.91, 4.09, 33.63], [0.55, 0.5, 32.42], [4.28, 2.71, 32.26], [2.75, 0.35, 31.43], [1.76, 2.85, 31.3], [4.13, 1.75, 30.09], [0.42, 4.27, 29.94], [1.93, 1.89, 29.03], [2.92, 4.12, 29.07], [0.45, 0.48, 27.74], [4.36, 2.77, 27.53], [2.76, 0.46, 26.92], [2.02, 2.84, 26.7]], "largest_force_eV_per_A": 0.054}, "notes_on_the_results": {"warnings": ["Alone, the slab of RuSi has states deep in its gap, as a face that isn't fully reconstructed does. Its bare levels, the dipole and the work may therefore be far from a real surface's, and so may the line-up where the crystals hardly bond.", "The joined cell has next to no gap in r²SCAN, so the offsets depend on how the states there are filled."]}, "run_times": ["structure search with the learned potential PET-MAD and D3 (52 atoms): 146 s on 16 vCPUs (AMD EPYC).", "r²SCAN+rVV10 potentials and edges of a bulk crystal in our DFT code, 2 runs (2 to 8 atoms): 6 to 7 s each on 16 vCPUs (AMD EPYC).", "HSE06 band edges of a bulk crystal in our DFT code, 2 runs (2 to 8 atoms): 7 to 9 s each on 16 vCPUs (AMD EPYC).", "r²SCAN+rVV10 relaxation of a slab in our DFT code, 3 runs (12 to 52 atoms): 15 to 168 s each on 16 vCPUs (AMD EPYC, Intel Xeon).", "r²SCAN+rVV10 single point of a slab in our DFT code, 3 runs (12 to 52 atoms): 11 to 85 s each on 16 vCPUs (AMD EPYC)."]}